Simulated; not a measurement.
{"reaction": "Ru(tmm)(CO)2 + HI → RuH(tmm)I(CO)2", "what": "Oxidative addition in the gas: the metal inserts into the I–H bond of HI.", "abbreviations": {"tmm": "trimethylenemethane, C4H6"}, "about": "One reaction of two uncharged molecules in the gas. The first is a precursor for atomic layer or chemical vapour deposition, a fragment of one or the product of its earlier exchanges, and the other a co-reactant, etchant, by-product or radical that it may meet. Such reactions run where doses overlap, and are only analogues of those on a surface. The reaction was listed by rule, so the same pair may react faster in another way, and its molecules may never have been made. Each is taken as a monomer, though some, such as BH3 and many of Al's, dimerise. Formulas show which atoms are joined, and no multiple bonds.", "method": {"program": "PySCF 2.15.1, in Gaussian basis sets with density fitting. Elements beyond Kr have scalar-relativistic core potentials, and lighter ones no relativity.", "search": "The learned potential OrbMol-v2 searched each molecule's shapes, conformers and spins. It sought the path from random guesses with the bonds half made, and by drawing the free molecules together, and followed each saddle down on both sides. Isomers of one complex are taken to interconvert freely.", "structures": "The lowest few forms of each molecule and the lowest path's saddles were relaxed in ωB97X-D3(BJ), in def2-TZVP with def2-SVP on C and H. So were that path's intermediates, and the reactants' complex and the deepest one where the potential binds them by over 34 kJ/mol, in one whole spin. That functional also gave the harmonic vibrations (by finite differences), the dipoles, the Mayer bond orders and the Hirshfeld charges, whose free atoms are spherical, spin-restricted Hartree–Fock ones.", "energies": "Single points on those structures in def2-TZVPD, with no counterpoise correction. ωB97M-V is the main method, and each molecule has the spin that is lowest in it. Open shells are unrestricted, and so is a singlet saddle, pair's complex or molecule with a partly filled d shell, where ωB97X-D3(BJ) finds that lower. Those states were tested for stability only in that functional, from which the others start. The d⁰ molecules of Cr, Ru and Os were tested too, unless a doubt says otherwise, but are taken as open shells only where all four functionals prefer that by 8 kJ/mol or more, since exact exchange favours it. Other singlet molecules are restricted and untested. r²SCAN has no exact exchange, and usually puts barriers too low. Spin–orbit coupling is left out, but for the levels of free O, OH and halogen atoms, which are from separate first-order PBE0 runs in our DFT code.", "thermal_terms": "Ideal gases at 1 bar, of rigid rotors with unscaled harmonic vibrations, each in one conformer. The entropy of modes under about 100 cm⁻¹ is damped by Grimme's formula. All the methods share these terms.", "rates": "Transition-state theory from the free reactants over each saddle, with Eckart's tunnelling. That is in series with their meeting, as hard spheres 5 Å across, and with the products' parting, by detailed balance with such a meeting (or for a single product, with its falling apart at kT/h). They're forward rates, in the limit of high pressure, with any complex in a steady state. An error of 10 kJ/mol changes one eightfold at 300 °C. The shared entropies' error can be tenfold too, and isn't in the spread."}, "known_errors": ["Against measurements on small molecules, ωB97M-V missed three of our five marks. Its reaction enthalpies are off by 7 kJ/mol on average (8%) in 27 cases with no transition metal, which passed, and by 20 (24%) in 14 with one, which missed. Its 16 rates of abstraction are off threefold on average, which passed. Its 12 other rates are off twentyfold, and their changes between like cases by 106%, which missed. The worst are its only two of transition metals: Ti(NMe2)4 with NH3 is ten million times too slow, for no known reason, and Fe(CO)4 with H2, which changes spin, 20,000 times too fast. Its 20 activation energies are off by 7 kJ/mol (42%), which missed. In that order CCSD(T), which lacks that Ti case, is off by 6%, 16%, elevenfold, eightfold and 21%. Four more cases have no calculated rate. Nearly all the rates are of silanes and germanes, and none is of Mo, W, Ru, Rh or Ir, nor of an exchange between centres, a silylation, an addition to an oxo or a transfer of O.", "In 47 random cases with a rate, most of them small, a separate search from other random starts gave one over ten times higher in 1 (2%), by 300,000 times, and over ten times lower in 2.", "DFT refines only the potential's lowest saddle for a stage, unless that fails. "], "caution": "Some of these results are doubtful; see the notes after them.", "molecules": {"Ru(tmm)(CO)2": {"spin": "singlet", "charges_e": ["Ru +0.34"], "dipole_D": 1.52, "symmetry_number": 1}, "HI": {"spin": "singlet", "reacting_bonds": ["I–H 1.61 Å, order 0.99"], "charges_e": ["I -0.06"], "dipole_D": 0.51, "symmetry_number": 1}, "RuH(tmm)I(CO)2": {"spin": "triplet", "reacting_bonds": ["Ru–I 2.61 Å, order 1.00", "Ru–H 1.59 Å, order 0.85"], "charges_e": ["Ru +0.26"], "dipole_D": 4.92, "symmetry_number": 1}}, "the_parted_bond_in_the_product": "I–H 3.37 Å, order 0.00", "reaction_enthalpy_at_298_K_kJ_mol": {"ωB97M-V": 32.9, "PW6B95-D3(BJ)": 39.4, "PBE0-D3(BJ)": 24.3, "r²SCAN-D4": 12.8, "range": "26.6 kJ/mol, 97% of their mean size", "signs": "agree"}, "of_which_zero_point_kJ_mol": -0.2, "reaction_entropy_at_298_K_J_mol_K": -116.8, "ωB97M-V_reaction_free_energy_at_1_bar_kJ_mol": {"100 °C": 77.0, "200 °C": 89.2, "300 °C": 101.2, "400 °C": 113.1}, "paths": [{"whole_spin": "singlet", "tries": 176, "path": "The lowest found. A lower one may exist.", "stages": [{"imaginary_mode_cm-1": "605i", "enthalpy_over_the_free_reactants_at_298_K_kJ_mol": {"ωB97M-V": -52.9, "PW6B95-D3(BJ)": -52.7, "PBE0-D3(BJ)": -57.6, "r²SCAN-D4": -55.8, "range": "4.9 kJ/mol, 9% of their mean size", "signs": "agree"}, "of_which_zero_point_kJ_mol": 2.6, "entropy_at_298_K_J_mol_K": -140.1, "parting": ["I–H 1.62 Å, order 0.88"], "forming": ["Ru–I 2.83 Å, order 0.42", "Ru–H 2.44 Å, order 0.07"], "charge_on_the_first_reactants_atoms_e": -0.15, "structure_Å": "Ru 0.00 0.00 0.00; C -0.55 -0.46 2.09; H -0.47 0.37 2.80; H -1.45 -1.08 2.20; C 0.65 -1.08 1.62; C 0.49 -2.08 0.60; H 1.38 -2.50 0.14; H -0.38 -2.75 0.65; C 1.68 -0.12 1.30; H 1.82 0.74 1.97; H 2.60 -0.48 0.83; C -0.22 1.89 0.15; O -0.28 3.02 0.32; C 1.00 -0.02 -1.62; O 1.69 -0.06 -2.54; I -2.54 -0.71 -1.02; H -1.70 0.52 -1.66"}], "lowest_complexes_found": [{"what": "the reactants' complex", "enthalpy_over_the_free_reactants_at_298_K_kJ_mol": {"ωB97M-V": -78.6, "PW6B95-D3(BJ)": -73.9, "PBE0-D3(BJ)": -81.4, "r²SCAN-D4": -75.3, "range": "7.5 kJ/mol, 10% of their mean size", "signs": "agree"}, "entropy_at_298_K_J_mol_K": -132.8, "parting": ["I–H 1.61 Å, order 0.95"], "forming": ["Ru–I 2.67 Å, order 0.55", "Ru–H 3.46 Å, order 0.00"], "charge_on_the_first_reactants_atoms_e": -0.19}]}, {"whole_spin": "triplet", "tries": 392, "path": "The lowest found, which DFT didn't confirm whole, so it has no rate. A lower one may exist.", "stages": [{"no_saddle_in_DFT": "The potential has one between the reactants' complex and the product. DFT converged no saddle from it.", "electronic_energy_of_the_potentials_saddle_over_the_free_reactants_kJ_mol": {"ωB97M-V": 115.6, "PW6B95-D3(BJ)": 112.6, "PBE0-D3(BJ)": 96.5, "r²SCAN-D4": 87.3, "range": "28.3 kJ/mol, 27% of their mean size", "signs": "agree"}}]}], "rates": {"whole_spin": "singlet", "°C": [100, 200, 300, 400], "log10_rate_constant_cm3_per_molecule_and_s": {"ωB97M-V": [-17.2, -16.0, -15.2, -14.7], "PW6B95-D3(BJ)": [-18.1, -16.8, -15.8, -15.2], "PBE0-D3(BJ)": [-16.0, -15.1, -14.5, -14.0], "r²SCAN-D4": [-14.4, -13.8, -13.4, -13.1], "range": [3.7, 3.0, 2.4, 2.1]}, "ωB97M-V_log10_chance_per_collision": [-7.6, -6.5, -5.7, -5.2], "ωB97M-V_limited_at_300_°C_by": "the product's own free energy, as it can't fall apart faster than kT/h, so this is only a ceiling", "ωB97M-V_tunnelling_factor_at_the_highest_saddle": [1.0, 1.0, 1.0, 1.0]}, "doubts": ["A single product has to lose its energy in collisions, so at a reactor's low pressure the rate can be far lower, or the product may fall apart in another way.", "Some of these results are doubtful; see the notes after them."], "notes_on_the_results": {"caution": ["No singlet minimum was found for RuH(tmm)I(CO)2. In ωB97X-D3(BJ) every such start rearranged, the best to a form at least 226 kJ/mol lower, in which a new C–H bond has formed. So the values below are for a high-lying triplet, and not for what the pair would really form."], "doubts": ["In ωB97X-D3(BJ) RuH(tmm)I(CO)2 has a singlet form at least 226 kJ/mol lower, in which a new C–H bond has formed, so it may not last.", "The rate is the singlet path's, which the products in their lowest spins can reach only by a change of spin. That crossing wasn't calculated, and can make it far slower, unless they can first form in that spin at little cost.", "Its highest saddle lies below the free reactants in electronic energy, where transition-state theory overstates the rate. No barrier was sought on the way into the complex before it."]}, "run_times": ["search over shapes, conformers and spins, with the learned potential OrbMol-v2, 3 runs (2 to 17 atoms): 7 to 139 s each on 4 vCPUs (AMD EPYC, Intel Xeon).", "ωB97X-D3(BJ) relaxations and vibrations, and single points in four functionals, in PySCF, 2 runs (15 to 17 atoms): 1,134 to 6,363 s each on 8 vCPUs (AMD EPYC).", "ωB97X-D3(BJ) relaxations and vibrations, and single points in four functionals, in PySCF (2 atoms): 11 s on 4 vCPUs (AMD EPYC).", "search for a reaction's path, with the learned potential OrbMol-v2, 4 runs (17 atoms): 489 to 1,425 s each on 16 vCPUs (AMD EPYC).", "ωB97X-D3(BJ) saddle search and vibrations, and single points in four functionals, in PySCF, 2 runs (17 atoms): 1,571 to 15,613 s each on 8 vCPUs (AMD EPYC, Intel Xeon).", "ωB97X-D3(BJ) relaxation of a complex, its vibrations, and single points in four functionals, in PySCF (17 atoms): 2,120 s on 8 vCPUs (AMD EPYC)."]}